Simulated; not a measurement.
{"reaction": "Cu(acac)2 + SiHCl3 → Cu(SiCl3)(acac) + Hacac", "what": "Silylation in the gas: the SiCl3 of SiHCl3 takes the place of acac on Cu, and that leaves with its H.", "abbreviations": {"Hacac": "acetylacetone (enol), C5H8O2", "acac": "acetylacetonate, C5H7O2"}, "about": "One reaction of two uncharged molecules in the gas. The first is a precursor for atomic layer or chemical vapour deposition, a fragment of one or the product of its earlier exchanges, and the other a co-reactant, etchant, by-product or radical that it may meet. Such reactions run where doses overlap, and are only analogues of those on a surface. The reaction was listed by rule, so the same pair may react faster in another way, and its molecules may never have been made. Each is taken as a monomer, though some, such as BH3 and many of Al's, dimerise. Formulas show which atoms are joined, and no multiple bonds.", "method": {"program": "PySCF 2.15.1, in Gaussian basis sets with density fitting. Elements beyond Kr have scalar-relativistic core potentials, and lighter ones no relativity.", "search": "The learned potential OrbMol-v2 searched each molecule's shapes, conformers and spins. It sought the path from random guesses with the bonds half made, and by drawing the free molecules together, and followed each saddle down on both sides. Isomers of one complex are taken to interconvert freely.", "structures": "The lowest few forms of each molecule and the lowest path's saddles were relaxed in ωB97X-D3(BJ), in def2-TZVP with def2-SVP on C and H. So were that path's intermediates, and the reactants' complex and the deepest one where the potential binds them by over 34 kJ/mol, in one whole spin. That functional also gave the harmonic vibrations (by finite differences), the dipoles, the Mayer bond orders and the Hirshfeld charges, whose free atoms are spherical, spin-restricted Hartree–Fock ones.", "energies": "Single points on those structures in def2-TZVPD, with no counterpoise correction. ωB97M-V is the main method, and each molecule has the spin that is lowest in it. Open shells are unrestricted, and so is a singlet saddle, pair's complex or molecule with a partly filled d shell, where ωB97X-D3(BJ) finds that lower. Those states were tested for stability only in that functional, from which the others start. The d⁰ molecules of Cr, Ru and Os were tested too, unless a doubt says otherwise, but are taken as open shells only where all four functionals prefer that by 8 kJ/mol or more, since exact exchange favours it. Other singlet molecules are restricted and untested. r²SCAN has no exact exchange, and usually puts barriers too low. Spin–orbit coupling is left out, but for the levels of free O, OH and halogen atoms, which are from separate first-order PBE0 runs in our DFT code.", "thermal_terms": "Ideal gases at 1 bar, of rigid rotors with unscaled harmonic vibrations, each in one conformer. The entropy of modes under about 100 cm⁻¹ is damped by Grimme's formula. All the methods share these terms.", "rates": "Transition-state theory from the free reactants over each saddle, with Eckart's tunnelling. That is in series with their meeting, as hard spheres 5 Å across, and with the products' parting, by detailed balance with such a meeting (or for a single product, with its falling apart at kT/h). They're forward rates, in the limit of high pressure, with any complex in a steady state. An error of 10 kJ/mol changes one eightfold at 300 °C. The shared entropies' error can be tenfold too, and isn't in the spread."}, "known_errors": ["Against measurements on small molecules, ωB97M-V missed three of our five marks. Its reaction enthalpies are off by 7 kJ/mol on average (8%) in 27 cases with no transition metal, which passed, and by 20 (24%) in 14 with one, which missed. Its 16 rates of abstraction are off threefold on average, which passed. Its 12 other rates are off twentyfold, and their changes between like cases by 106%, which missed. The worst are its only two of transition metals: Ti(NMe2)4 with NH3 is ten million times too slow, for no known reason, and Fe(CO)4 with H2, which changes spin, 20,000 times too fast. Its 20 activation energies are off by 7 kJ/mol (42%), which missed. In that order CCSD(T), which lacks that Ti case, is off by 6%, 16%, elevenfold, eightfold and 21%. Four more cases have no calculated rate. Nearly all the rates are of silanes and germanes, and none is of Mo, W, Ru, Rh or Ir, nor of an exchange between centres, a silylation, an addition to an oxo or a transfer of O.", "In 47 random cases with a rate, most of them small, a separate search from other random starts gave one over ten times higher in 1 (2%), by 300,000 times, and over ten times lower in 2.", "DFT refines only the potential's lowest saddle for a stage, unless that fails. "], "molecules": {"Cu(acac)2": {"spin": "doublet", "reacting_bonds": ["Cu–O 1.92 Å, order 0.58; summed over that group's 2 donor atoms, 1.16"], "charges_e": ["Cu +0.65"], "dipole_D": 0.0, "symmetry_number": 4}, "SiHCl3": {"spin": "singlet", "reacting_bonds": ["H–Si 1.47 Å, order 0.94"], "dipole_D": 0.83, "symmetry_number": 3}, "Cu(SiCl3)(acac)": {"spin": "doublet", "reacting_bonds": ["Cu–Si 2.27 Å, order 0.91"], "charges_e": ["Cu +0.51"], "dipole_D": 5.96, "symmetry_number": 1}, "Hacac": {"spin": "singlet", "reacting_bonds": ["H–O 1.01 Å, order 0.86"], "dipole_D": 3.23, "symmetry_number": 1}}, "reaction_enthalpy_at_298_K_kJ_mol": {"ωB97M-V": 105.7, "PW6B95-D3(BJ)": 102.2, "PBE0-D3(BJ)": 90.9, "r²SCAN-D4": 98.5, "range": "14.8 kJ/mol, 15% of their mean size", "signs": "agree"}, "of_which_zero_point_kJ_mol": 4.7, "reaction_entropy_at_298_K_J_mol_K": 33.3, "ωB97M-V_reaction_free_energy_at_1_bar_kJ_mol": {"100 °C": 93.7, "200 °C": 91.0, "300 °C": 88.4, "400 °C": 85.9}, "paths": [{"whole_spin": "doublet", "tries": 184, "path": "The lowest found. A lower one may exist.", "stages": [{"saddle_between": "the reactants' complex and the products' complex, by descents in DFT", "imaginary_mode_cm-1": "1354i", "enthalpy_over_the_free_reactants_at_298_K_kJ_mol": {"ωB97M-V": 134.1, "PW6B95-D3(BJ)": 125.8, "PBE0-D3(BJ)": 110.8, "r²SCAN-D4": 105.2, "range": "28.9 kJ/mol, 24% of their mean size", "signs": "agree"}, "of_which_zero_point_kJ_mol": -6.9, "entropy_at_298_K_J_mol_K": -159.4, "parting": ["Cu–O 1.93 Å, order 0.55; summed over that group's 2 donor atoms, 0.63", "H–Si 1.76 Å, order 0.42"], "forming": ["Cu–Si 2.53 Å, order 0.47", "H–O 1.31 Å, order 0.29"], "other_bonds_between_the_two": ["Cu–H 1.83 Å, order 0.20"], "charge_on_the_first_reactants_atoms_e": 0.14, "spin_on_them": 0.87, "structure_Å": "Cu 0.00 0.00 0.00; C 3.74 1.46 1.15; H 3.43 1.83 2.14; H 4.74 1.00 1.23; H 3.78 2.32 0.47; C 2.71 0.48 0.65; O 1.53 0.97 0.54; C 3.07 -0.84 0.35; H 4.11 -1.12 0.48; C 2.18 -1.82 -0.13; C 2.69 -3.20 -0.45; H 2.14 -3.93 0.16; H 2.48 -3.43 -1.50; H 3.77 -3.30 -0.25; O 0.93 -1.65 -0.34; C -1.60 1.54 -4.11; H -2.40 1.10 -4.73; H -0.62 1.34 -4.58; H -1.72 2.63 -4.06; C -1.58 0.98 -2.71; O -0.65 1.47 -1.97; C -2.54 0.03 -2.34; H -3.32 -0.16 -3.08; C -2.58 -0.77 -1.18; C -3.76 -1.69 -0.99; H -3.40 -2.71 -0.78; H -4.32 -1.35 -0.10; H -4.44 -1.71 -1.85; O -1.72 -0.83 -0.25; Cl -1.10 0.89 2.70; Si -1.30 1.96 0.95; H -0.83 1.48 -0.68; Cl -3.31 2.22 0.67; Cl -0.48 3.80 1.27"}], "lowest_complexes_found": [{"what": "the reactants' complex", "enthalpy_over_the_free_reactants_at_298_K_kJ_mol": {"ωB97M-V": -28.2, "PW6B95-D3(BJ)": -26.8, "PBE0-D3(BJ)": -26.1, "r²SCAN-D4": -25.2, "range": "3.0 kJ/mol, 11% of their mean size", "signs": "agree"}, "entropy_at_298_K_J_mol_K": -152.3, "parting": ["Cu–O 1.93 Å, order 0.59; summed over that group's 2 donor atoms, 1.15", "H–Si 1.46 Å, order 0.94"], "forming": ["Cu–Si 3.69 Å, order 0.00", "H–O 2.63 Å, order 0.00"], "charge_on_the_first_reactants_atoms_e": -0.01, "spin_on_them": 1.01}]}], "rates": {"°C": [100, 200, 300, 400], "log10_rate_constant_cm3_per_molecule_and_s": {"ωB97M-V": [-33.2, -29.4, -26.9, -25.1], "PW6B95-D3(BJ)": [-32.0, -28.5, -26.1, -24.4], "PBE0-D3(BJ)": [-30.0, -26.8, -24.8, -23.3], "r²SCAN-D4": [-29.4, -26.3, -24.3, -22.9], "range": [3.8, 3.1, 2.6, 2.2]}, "ωB97M-V_log10_chance_per_collision": [-23.6, -19.8, -17.3, -15.6], "ωB97M-V_limited_at_300_°C_by": "a saddle", "ωB97M-V_tunnelling_factor_at_the_highest_saddle": [3.3, 2.1, 1.6, 1.4]}, "run_times": ["search over shapes, conformers and spins, with the learned potential OrbMol-v2 (29 atoms): 70 s on 16 vCPUs (Intel Xeon).", "ωB97X-D3(BJ) relaxations and vibrations, and single points in four functionals, in PySCF, 2 runs (19 to 29 atoms): 4,358 to 5,651 s each on 16 vCPUs (AMD EPYC, Intel Xeon).", "search over shapes, conformers and spins, with the learned potential OrbMol-v2, 3 runs (5 to 19 atoms): 15 to 70 s each on 4 vCPUs (AMD EPYC).", "ωB97X-D3(BJ) relaxations and vibrations, and single points in four functionals, in PySCF, 2 runs (5 to 15 atoms): 83 to 399 s each on 8 vCPUs (AMD EPYC, Intel Xeon).", "search for a reaction's path, with the learned potential OrbMol-v2, 2 runs (34 atoms): 1,550 to 2,067 s each on 16 vCPUs (AMD EPYC).", "ωB97X-D3(BJ) saddle search and vibrations, and single points in four functionals, in PySCF (34 atoms): 40,692 s on 32 vCPUs (Intel Xeon).", "ωB97X-D3(BJ) relaxation of a complex, its vibrations, and single points in four functionals, in PySCF (34 atoms): 13,584 s on 32 vCPUs (AMD EPYC)."]}